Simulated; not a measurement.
{"series": "Zr in place of Mo at the dislocations of Mo", "what_changes": "the dislocation", "about": "These values are gathered from the members' own records, and the series may have further members that aren't given here. A pair of members is compared in the methods that have both. The methods disagree on it if two put it in opposite orders, each by more than any stated margin, and it's otherwise too close to tell if one is within that margin. Signs are counted likewise. A percentage is null where the mean size is within the margin. Agreement between methods doesn't show that they're right.", "quantities": [{"quantity": "the binding energy at the best place found, in eV (positive for attraction)", "methods_and_checks": ["Plane-wave PAW DFT, on periodic arrays of dislocations 1 to 4 nm apart. PBEsol relaxed the structures, or RPBE those of Fe, Co and Ni, and the other methods are single points. This kind of calculation narrowly missed its check against measurements. r²SCAN gave 9 of 13 bindings within a factor of 1.5 (median error 18%), while H in Al, N in Fe, O in Ta and Ag in Al were 36 to 70% too weak. Differences between like cases had 13 of 16 signs right, but a median error of 53%, where 50% was allowed. That covers only the hosts Al, Fe, Ni, Cu, Ag, Ta and W."], "members": [{"member": "1/2⟨111⟩ edge dislocation", "PBEsol": 0.94, "r²SCAN": 1.03, "RPBE": 0.92}, {"member": "1/2⟨111⟩ screw dislocation", "PBEsol": 0.12, "r²SCAN": 0.18, "RPBE": 0.15}, {"member": "1/2⟨111⟩ 71° mixed dislocation", "PBEsol": 0.74, "r²SCAN": 0.83, "RPBE": 0.75}, {"member": "⟨100⟩ edge dislocation", "PBEsol": 1.19, "r²SCAN": 1.27, "RPBE": 1.13}], "agreement": {"margin": 0.03, "all methods": {"on_each_member's_sign": {"agree": 4, "disagree": 0}, "on_each_pair's_order": {"agree": 6, "disagree": 0}}, "r²SCAN against PBEsol": {"on_each_member's_sign": {"agree": 4, "disagree": 0}, "on_each_pair's_order": {"agree": 6, "disagree": 0}, "mean_difference": 0.08, "mean_absolute_difference_as_percent_of_the_mean_size": 10.7, "mean_absolute_difference_in_changes_between_members_as_percent_of_their_mean_size": 2.9}, "RPBE against PBEsol": {"on_each_member's_sign": {"agree": 4, "disagree": 0}, "on_each_pair's_order": {"agree": 6, "disagree": 0}, "mean_difference": -0.01, "mean_absolute_difference_as_percent_of_the_mean_size": 4.0, "mean_absolute_difference_in_changes_between_members_as_percent_of_their_mean_size": 8.8}}}]}